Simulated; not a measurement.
{"formula": "RaTcO3", "space_group": "P6_3/mmc", "property": "magnetic ground state among collinear orders", "method": {"name": "r²SCAN", "program": "dft", "known_error": "On insulators without a U in our tests, it told rightly whether a magnet has a net moment or is an antiferromagnet in 124 of 135, missed measured ordered moments by 0.4 μB on average, and gave an order to 9 of 22 that really have none."}, "notes": ["The moments are spins alone, and a site's is that within a sphere whose radius is about 0.4 of its atom's shortest bond. That holds only a third to three quarters of a 4d or 5d ion's spin.", "The values with spin–orbit coupling rest on a further run, with no atom moved and the spins started along c. All the others leave it out.", "Nearly all the compounds of Ra from which the hull is built are copies of like elements' compounds, so a missing competing phase is likelier than usual."], "caution": "Some of these results are doubtful; see the notes after them.", "values": {"magnetic_order": "antiferromagnetic", "kind_of_order_is_decided_in_this_method": true, "net_moment_μB_per_formula_unit": 0.0, "site_moments_μB": {"Tc": [1.43, -1.43]}, "with_spin_orbit": {"sizes_of_spin_moments_μB": {"Tc": 1.43}}, "without_it_on_the_same_k_points": {"sizes_of_spin_moments_μB": {"Tc": 1.43}}, "list_of_orders": [{"order": "the ground state's order (spins opposed in all of the Tc–Tc pairs at 2.42 Å and all at 4.13 Å)", "energy_meV_per_magnetic_atom": -204}, {"order": "spins opposed in all of the Tc–Tc pairs at 2.42 Å and 2/3 at 4.13 Å", "energy_meV_per_magnetic_atom": -157}, {"order": "spins opposed in none of the Tc–Tc pairs at 2.42 Å and all at 4.13 Å (1.1 μB on Tc)", "energy_meV_per_magnetic_atom": -146}, {"order": "spins opposed in all of the Tc–Tc pairs at 2.42 Å and 1/3 at 4.13 Å", "energy_meV_per_magnetic_atom": -105}, {"order": "parallel spins (1.1 μB on Tc)", "energy_meV_per_magnetic_atom": 0}]}, "structure": {"cell": {"a": 5.895, "c": 9.619}, "sites": [["Ra", "2a", 0, 0, 0], ["Ra", "2c", "1/3", "2/3", 0.25], ["Tc", "4f", "1/3", "2/3", 0.6146], ["O", "6g", 0.5, 0, 0], ["O", "6h", 0.818, 0.636, 0.25]], "relaxed_in": "r²SCAN", "starting_structure": "a guess, made by putting other elements into another crystal's structure, with its cell estimated from like compounds, by learned potentials and a fit to DFT's volumes"}, "ground_state": {"method": "r²SCAN", "program": "dft", "energy_above_hull_meV_per_atom": 0}, "notes_on_the_results": {"notes": ["By their coarse meshes of k-points, the list's energies can be several meV off.", "Spins are opposed in all of the Tc–Tc pairs at 2.60 Å. The spins form alternating (001) layers, 2.2 to 2.6 Å apart. The pairs that O bridges at over 140° are Tc–O–Tc at 4.06 Å (180°), all opposed.", "This is the lowest state found from 12 collinear starts. The list's distances and energies, per Tc, are from rougher runs with fewer k-points, on the structure relaxed from parallel spins. With the two compared states relaxed and with the full k-points, this state lies 272 meV per Tc below parallel spins. The list leaves out further states, from −103 up.", "Without a U, the gap in r²SCAN of a compound with moments on an open d shell can be several times too narrow."]}}